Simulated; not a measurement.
{"title": "Ordered monolayers of R–SiMe₂(NMe₂) (R = phenyl) on β-Si₃N₄(0001) with 6.0 OH and 6.0 NH per nm²", "method": "Plane-wave PAW DFT in VASP 6.6.1, at 0 K with no vibrations. rev-vdW-DF2 relaxed the structures, and r²SCAN+rVV10, optB88-vdW and BEEF-vdW are single points on those. The three vdW-DFs use VASP's recommended PAW datasets at 500 eV, and r²SCAN+rVV10 harder ones at 600 eV. The single points have real-space projectors, a dipole correction and on a metal a finer mesh of k-points than the relaxations. Smearing is Gaussian, of 0.15 eV on a metal and otherwise 0.03, and energies are extrapolated to none. At each density, rigid molecules with extended chains were packed from random starts, the learned potential PET-MAD-S with D3 relaxed and varied the best of those, and DFT relaxed the lowest few. The free molecule is the lowest of up to four conformers, with its chain extended.", "known_errors": "This kind of calculation missed our marks against measured monolayers, each of which was compared at its measured density, or else at the one with the lowest energy per molecule. For 33 layers the change of work function was off by 0.5 to 0.6 eV (69 to 87%, by the functional), mostly too negative, which is about as poor as guessing one value. Only 8 of those were measured from a clean face, and there rev-vdW-DF2 was off by 0.4 eV (56%). The tilts of 22 were off by 23° (109%), mostly too large. The thicknesses of 13 were off by 18%, and the densities of 18 by 19%, both mostly too small. The energies are unchecked. A second, harder search of 55 random layers found a packing over 0.1 eV lower for 3 of them, by up to 0.3 eV (16%). It moved their changes of work function, which depend strongly on the packing, by about 0.14 eV (12%) on average, and by up to 1.6 eV. Finer k-points moved 16 layers' energies by at most 0.02 eV (0.3% on average). The layer is a perfect crystal with at most three molecules in its cell, on a flat face. So small a cell can space the heads unevenly, which overstates a layer's crowding. A real layer has disordered chains, domains and pinholes, and may rebuild the face, as thiolates do on Cu, Ag and Au by binding adatoms. The search started from the stated form of the head, with acidic protons free to move, so another form may be lower. No barrier to forming the layer, or to its falling apart, was calculated. The energies leave out the entropy that a gas loses on binding, and any solvent, so they don't by themselves say which density forms. ", "face": {"name": "β-Si₃N₄(0001) with 6.0 OH and 6.0 NH per nm²", "made": "The slab was cut from the bulk crystal, with five atomic planes. Its lowest layers are held at the bulk's places, and their cut bonds are capped with H. Its top was annealed with the learned potential PET-MAD-S 1.6, and r²SCAN+rVV10 then chose among several forms. It keeps the lattice constants of r²SCAN+rVV10, and was relaxed again in each layer's own cell.", "caveat": "The crystal's own narrow channels run straight through the slab, to its held back. Its lowest empty level lies at its back.", "known_error": "The values are for the face as it was prepared, unless a doubt says otherwise."}, "molecule": {"formula": "C₁₀H₁₇NSi", "smiles": "CN(C)[Si](C)(C)c1ccccc1", "R": "phenyl"}, "equation": "O–H* + R–SiMe₂(NMe₂) → O–SiMe₂R* + HNMe₂", "notation": "* marks what is on the face, and a negative energy is downhill from the clean face and the gas. A tilt is from the face's normal, and the thickness runs from the clean face's highest atom to each molecule's highest, both other than H, and is averaged over the cell's molecules. The change of work function is that of the vacuum level over the face, against that under the slab. It leaves out band bending.", "layers": [{"molecules_per_nm²": 2.0, "area_per_molecule_Å²": 50.0, "molecules_in_the_cell": 1, "k_points": "3×3", "energy_per_area_in_rev-vdW-DF2_eV_per_nm²": -2.3, "tilt_of_each_tail_degrees": [57], "thickness_Å": 4.0, "each_molecule's_bonds_to_the_face_Å": ["Si–O 1.68"], "packings_relaxed_with_the_potential": 69, "DFT's_other_packings_above_it_eV_per_molecule": [0.01, 0.05]}], "structure_of_one_layer": {"molecules_per_nm²": 2.0, "cell_Å": [[6.579, 3.798, 0.0], [-6.579, 3.798, 0.0], [0.0, 0.0, 36.0]], "atoms_Å": ["Si 1.52 2.21 2.20 held", "H 1.97 1.46 1.00 held", "Si 3.91 4.01 2.20 held", "H 4.33 4.77 1.00 held", "Si 1.15 5.18 2.20 held", "H 0.28 5.16 1.00 held", "N 2.19 3.80 2.20 held", "N -0.20 2.39 2.20 held", "H -0.66 2.73 1.36 held", "N -1.97 6.22 2.20 held", "H -2.03 5.66 1.36 held", "N -4.41 2.78 2.20 held", "H -3.89 3.00 1.36 held", "Si -1.52 5.39 3.65 held", "Si -3.91 3.59 3.65 held", "Si -1.15 2.42 3.65 held", "N -2.19 3.80 3.65 held", "N 0.20 5.20 3.65 held", "N 1.97 1.37 3.65 held", "N 4.41 4.82 3.65 held", "Si 1.51 2.20 5.11", "Si 3.92 4.00 5.12", "Si 1.15 5.19 5.11", "N 2.19 3.80 5.14", "N -0.22 2.39 5.11", "N -1.96 6.21 5.12", "N -4.39 2.79 5.11", "Si -1.50 5.39 6.60", "Si -3.91 3.59 6.58", "Si -1.15 2.40 6.59", "N -2.19 3.79 6.69", "N 0.22 5.24 6.58", "N 1.97 1.38 6.56", "N 4.41 4.80 6.59", "Si 1.55 2.21 8.04", "Si 3.92 4.03 8.07", "Si 1.14 5.14 8.06", "N 2.21 3.79 8.20", "N -0.13 2.41 7.96", "H -0.58 2.79 8.80", "N -2.00 6.24 8.04", "H -2.51 5.61 8.68", "N -4.39 2.73 8.00", "H -3.59 2.62 8.63", "O 2.07 1.33 9.35", "H -4.68 4.17 9.18", "O 4.39 4.94 9.35", "O 0.18 5.15 9.39", "H -0.59 5.76 9.28", "Si -2.17 1.30 11.02", "C -3.72 2.23 11.50", "C -0.61 2.24 11.45", "C -2.16 -0.36 11.88", "C -0.95 -0.96 12.28", "C -0.95 -2.13 13.04", "C -2.16 -2.72 13.42", "C -3.37 -2.16 13.01", "C -3.37 -0.99 12.24", "H -3.81 2.27 12.60", "H -3.69 3.28 11.14", "H -4.63 1.75 11.11", "H 0.28 1.73 11.05", "H -0.62 3.26 11.04", "H -0.51 2.31 12.54", "H 0.00 -0.50 12.01", "H 0.00 -2.58 13.35", "H -2.15 -3.63 14.02", "H -4.31 -2.63 13.29", "H -4.32 -0.56 11.93"]}, "run_times": ["rev-vdW-DF2 relaxation of a molecule in VASP, with the learned potential PET-MAD-S choosing the steps, 2 runs (29 atoms): 365 to 416 s each on 32 vCPUs (AMD EPYC).", "single points of a molecule in VASP, in rev-vdW-DF2, optB88-vdW, BEEF-vdW (29 atoms): 282 s on 32 vCPUs (AMD EPYC).", "single points of a molecule in VASP, in r²SCAN+rVV10 (29 atoms): 489 s on 32 vCPUs (AMD EPYC).", "rev-vdW-DF2 relaxation of a molecule in VASP, with the learned potential PET-MAD-S choosing the steps (10 atoms): 458 s on 8 vCPUs (AMD EPYC).", "single points of a molecule in VASP, in rev-vdW-DF2, optB88-vdW, BEEF-vdW (10 atoms): 708 s on 8 vCPUs (AMD EPYC).", "single points of a molecule in VASP, in r²SCAN+rVV10 (10 atoms): 599 s on 8 vCPUs (AMD EPYC).", "search over packings with the learned potential PET-MAD-S and D3 (69 atoms): 395 s on 16 vCPUs (AMD EPYC).", "rev-vdW-DF2 relaxation in VASP, with the learned potential PET-MAD-S choosing the steps, 3 runs (69 atoms): 250 to 745 s each on 32 vCPUs (AMD EPYC, Intel Xeon).", "rev-vdW-DF2 relaxation in VASP, with the learned potential PET-MAD-S choosing the steps, 2 runs (50 atoms): 365 to 561 s each on 16 vCPUs (Intel Xeon).", "single points in VASP, in rev-vdW-DF2, optB88-vdW, BEEF-vdW (69 atoms): 322 s on 32 vCPUs (AMD EPYC).", "single points in VASP, in r²SCAN+rVV10, 2 runs (50 to 69 atoms): 453 to 474 s each on 32 vCPUs (AMD EPYC).", "single points in VASP, in rev-vdW-DF2, with spin (69 atoms): 342 s on 32 vCPUs (AMD EPYC).", "single points in VASP, in rev-vdW-DF2, optB88-vdW, BEEF-vdW (50 atoms): 717 s on 16 vCPUs (AMD EPYC)."]}